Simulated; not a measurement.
{"material": "P31c Si₃N₄(10-10) on Pm-3m SrTiO₃(110)", "family": "junctions of semiconductors and insulators", "design": {"substrate": "SrTiO3", "film": "Si3N4 P31c", "fit": 1}, "method": "One abrupt interface between two stoichiometric slabs in vacuum, at 0 K, with the film strained to the substrate. Indices are on the axes of each space group's standard setting. Each crystal was relaxed beforehand in r²SCAN+rVV10 in VASP. The learned potential PET-MAD ranked its faces and endings, and with D3 chose the arrangement, and but for magnetic metals and some other magnets set the film's thinning and inner displacements and each slab's far face, which DFT holds as they are. r²SCAN+rVV10 in our DFT code (PAW, 480 eV, dipole correction) relaxed up to 6 Å on each side of the interface, and the same atoms of each slab alone, for up to three pairs of endings. The values are those of the pair with the highest work of separation less the cost of its two cuts, which is the potential's less what the bare slabs gain in DFT. Band edges are those of the unstrained bulk crystals in HSE06, plus any spin–orbit shift from r²SCAN in VASP, lined up by the atoms' potentials in each slab's middle, and followed to the interface along any field there.", "check_against_measurements": {"summary": "The valence offsets were compared with published measurements on 103 pairs, whatever face was measured, and the conduction offsets on 40, many of them derived from measured gaps. They were 0.91 and 0.93 eV off (root mean square). Half of the valence offsets were within 0.38 eV, but 19 missed by over 1 eV, and the worst by 3.9 eV. Sorted afterwards, those with a face that is said to be made neutral by a partly filled plane, or with a warning of a field, did no better than predicting no change, and those with a gap of over 6 eV were about 1.2 eV off. The work and the dipole are unchecked. About a fifth of the library was added after this comparison: most of its magnets, ordered alloys and semimetals, every crystal of over 24 atoms, and those with Pr, Nd or a noble gas.", "properties": {"valence offset": {"bar": "missed, with a mean error in a change of 0.92 eV, against a bar of 0.35 and 1.76 for predicting no change", "least_change_taken_as_resolved": "0.95 eV"}, "conduction offset": {"bar": "missed, with a mean error in a change of 0.70 eV, against a bar of 0.35 and 1.42 for predicting no change", "least_change_taken_as_resolved": "0.95 eV"}}}, "warnings": ["Only those faces of Si₃N₄ that have small cells were tried, so it may have one of lower energy.", "Nothing tests how far the two crystals would react in time, or whether this interface could be grown. Other faces, endings or oxygen contents can give very different values."], "caution": "Some of these results are doubtful; see the notes after them.", "substrate": {"formula": "SrTiO3", "space_group": "Pm-3m", "lattice_lengths_A": [3.902, 3.902, 3.902], "face": "(110)", "cells_in_the_ending": 1, "outer_planes_before_relaxing": "O, SrTiO at 1.4 Å, O₂ at 2.8 Å (the cut goes through a plane of O₂, and leaves it partly filled, with O)", "on_the_relaxed_bare_face": "each element's outermost atom lies at a depth of 0.0 Å for O, 1.0 Å for Ti and 1.0 Å for Sr", "hse06_gap_eV": 3.34, "r2scan_rvv10_gap_without_spin_orbit_coupling_eV": 2.27, "spin_orbit_coupling_included": true, "bare_ionisation_energy_eV": 7.16, "bare_electron_affinity_eV": 3.83}, "film": {"formula": "Si3N4", "space_group": "P31c", "lattice_lengths_A": [7.744, 7.744, 5.614], "face": "(10-10)", "cells_in_the_ending": 1, "outer_planes_before_relaxing": "N₂, Si₂N at 0.5 Å, Si at 1.1 Å, Si at 1.7 Å (the cut goes through a plane of N₄, and leaves it partly filled, with N₂)", "on_the_relaxed_bare_face": "each element's outermost atom lies at a depth of 0.0 Å for N and 0.7 Å for Si", "note": "The lattice lengths are the unstrained crystal's, and the bare levels the strained film's.", "hse06_gap_eV": 6.14, "r2scan_rvv10_gap_without_spin_orbit_coupling_eV": 5.31, "spin_orbit_coupling_included": false, "bare_ionisation_energy_eV": 8.43, "bare_electron_affinity_eV": 2.29}, "fit": "1 cell of Si₃N₄(10-10) on 2 of SrTiO₃(110), with [0001] along [1-10], in 43.1 Å² and 154 atoms; the film is strained by +0.8% and −1.7% in the plane and +0.3% along its normal", "values": {"valence_offset_eV": 1.92, "conduction_offset_eV": 4.73, "work_of_separation_J_per_m2": 3.17, "shortest_distance_across_A": 1.65, "interface_dipole_eV": 3.19, "alignment": "staggered (type II), with the lower conduction edge in SrTiO₃ and the higher valence edge in Si₃N₄"}, "standard_errors": {}, "definitions": {"valence_offset_eV": "The film's valence edge less the substrate's.", "conduction_offset_eV": "The film's conduction edge less the substrate's.", "work_of_separation_J_per_m2": "The energy to part the interface into two relaxed slabs, with the film still strained.", "shortest_distance_across_A": "The shortest distance between an atom of the substrate and one of the film.", "interface_dipole_eV": "How far joining raises the film's levels against the substrate's, from where a common vacuum level puts them."}, "search": ["the learned potential PET-MAD, with D3's dispersion, relaxed 32 placings of 2 pairs of endings, and has a work of separation of 3.31 J/m² for this one", "SrTiO₃ ends, before relaxing and in one cell of its face, in O, SrTiO at 1.4 Å, O₂ at 2.8 Å (the cut goes through a plane of O₂, and leaves it partly filled, with O)", "Si₃N₄ ends, before relaxing and in one cell of its face, in N₂, Si₂N at 0.5 Å, Si at 1.1 Å, Si at 1.7 Å (the cut goes through a plane of N₄, and leaves it partly filled, with N₂)"], "other_endings": ["in the same DFT with Si₃N₄ ending in Si, SiN at 0.7 Å, N₄ at 1.2 Å, Si at 1.7 Å (the cut goes through a plane of Si₂, and leaves it partly filled, with Si), which ranks 0.92 J/m² behind: valence offset +0.81 eV, conduction offset +3.62 eV, dipole +0.27 eV and work of separation 2.12 J/m², with a bare ionisation energy of 6.62 eV for Si₃N₄ and Si–O nearest across (its joined cell's furthest atom, of Si, moved 0.89 Å; less sure, for states deep in a bare slab's gap)"], "bonding": "shortest distance across 1.65 Å (Si–O, the film's atom first); contacts within 1.17 times their covalent radii and 0.7 Å of both atoms' shortest: Si–O 7.0 per nm² at 1.65–1.73 Å, N–Ti 4.6 per nm² at 1.90–1.94 Å, N–Sr 2.3 per nm² at 2.27 Å, Si–Sr 2.3 per nm² at 3.25 Å", "structure": {"cell_A": [[0.0, 5.518, 0.0], [-7.804, 0.0, 0.0], [0.0, 0.0, 53.76]], "symbols": "O Sr Ti O O O Sr Ti O O O Sr Ti O O O Sr Ti O O O Sr Ti O O O Sr Ti O O O Sr Ti O O O Sr Ti O O O Sr Ti O O O Sr Ti O O O Sr Ti O O O Sr Ti O O O Sr Ti O O O Sr Ti O O N N N Si Si Si Si N N N N N Si Si Si Si N N N N N Si Si Si Si N N N N N N Si Si Si Si N N N N N Si Si Si Si N N N N N Si Si Si Si N N N N N N Si Si Si Si N N N N N Si Si Si Si N N N N N Si Si Si Si N N N", "substrate_atoms": 70, "positions_from_the_learned_potential_A": [[-1.95, 4.44, 7.15], [-3.9, 0.07, 8.24], [-1.95, 3.03, 8.18], [-3.9, 2.6, 8.06], [-1.95, 1.2, 9.47], [-1.95, 3.96, 9.73], [-3.9, 2.79, 11.01], [-1.95, 0.07, 10.96], [-3.9, 5.5, 10.97], [-1.95, 4.14, 12.35], [-1.95, 1.38, 12.35], [-3.9, 0.0, 13.73], [-1.95, 2.76, 13.73], [-3.9, 2.76, 13.73], [-1.95, 1.38, 15.11], [-1.95, 4.14, 15.11], [-3.9, 2.76, 16.49], [-1.95, 0.0, 16.49], [-3.9, 0.0, 16.49], [-1.95, 4.14, 17.87], [-1.95, 1.38, 17.87], [-3.9, 0.0, 19.25], [-1.95, 2.76, 19.25], [-3.9, 2.76, 19.25], [-1.92, 1.48, 20.72], [-1.9, 4.23, 20.58], [-3.88, 2.68, 21.97], [-1.95, 5.43, 22.04], [-3.91, 0.04, 21.89], [-2.1, 4.05, 23.28], [-2.12, 1.32, 23.66], [-3.92, 5.26, 24.49], [-1.8, 2.6, 25.05], [-3.95, 2.65, 25.59], [-1.65, 4.29, 25.98], [-5.85, 4.44, 7.15], [-7.8, 0.07, 8.24], [-5.85, 3.03, 8.18], [-7.8, 2.6, 8.06], [-5.85, 1.2, 9.47], [-5.85, 3.96, 9.73], [-7.8, 2.79, 11.01], [-5.85, 0.07, 10.96], [-7.8, 5.5, 10.97], [-5.85, 4.14, 12.35], [-5.85, 1.38, 12.35], [0.0, 0.0, 13.73], [-5.85, 2.76, 13.73], [0.0, 2.76, 13.73], [-5.85, 1.38, 15.11], [-5.85, 4.14, 15.11], [0.0, 2.76, 16.49], [-5.85, 0.0, 16.49], [0.0, 0.0, 16.49], [-5.85, 4.14, 17.87], [-5.85, 1.38, 17.87], [0.0, 0.0, 19.25], [-5.85, 2.76, 19.25], [0.0, 2.76, 19.25], [-5.89, 1.41, 20.67], [-5.9, 4.17, 20.64], [-0.03, 2.74, 21.97], [-5.83, 5.51, 21.98], [-0.0, 0.04, 22.12], [-5.74, 4.12, 23.39], [-5.68, 1.4, 23.49], [-7.71, 5.46, 24.66], [-5.97, 2.75, 24.84], [-0.0, 2.77, 24.48], [-6.23, 4.27, 26.26], [-2.12, 0.11, 46.01], [-7.61, 3.75, 46.61], [-4.81, 4.38, 46.42], [-6.11, 3.56, 45.91], [-0.75, 4.7, 45.71], [-3.54, 4.61, 45.41], [-2.51, 1.46, 44.74], [-3.3, 3.02, 44.5], [-3.68, 0.33, 44.2], [-6.12, 2.71, 44.37], [-0.53, 4.39, 44.04], [-1.01, 1.57, 43.83], [-7.68, 2.86, 43.58], [-4.68, 2.84, 43.32], [-0.85, 0.1, 42.91], [-3.85, 0.09, 42.55], [-4.93, 4.3, 42.34], [-4.46, 1.64, 42.05], [-2.24, 5.31, 41.94], [-7.32, 3.06, 41.9], [-7.36, 0.3, 41.8], [-6.4, 4.45, 41.43], [-7.44, 1.74, 40.84], [-4.48, 1.74, 40.31], [-2.0, 0.11, 40.28], [-1.18, 1.62, 40.03], [-3.64, 0.34, 39.75], [-6.12, 4.5, 39.72], [-6.11, 1.74, 39.72], [-3.64, 3.1, 39.69], [-1.18, 4.39, 39.41], [-2.0, 2.87, 39.17], [-4.49, 4.5, 39.14], [-7.45, 4.5, 38.61], [-6.42, 1.74, 38.02], [-7.38, 3.1, 37.6], [-7.33, 0.34, 37.58], [-2.21, 2.54, 37.48], [-4.41, 4.38, 37.41], [-4.95, 1.62, 37.1], [-3.78, 2.87, 36.83], [-0.86, 2.87, 36.45], [-4.76, 0.11, 36.27], [-7.69, 0.11, 35.89], [-1.05, 4.38, 35.62], [-0.51, 1.62, 35.31], [-6.11, 5.3, 35.24], [-3.43, 3.1, 35.14], [-3.48, 0.34, 35.12], [-2.52, 4.5, 34.7], [-3.54, 1.74, 34.11], [-0.58, 1.74, 33.58], [-5.9, 0.11, 33.55], [-5.08, 1.62, 33.31], [-7.54, 0.34, 33.02], [-2.21, 4.5, 32.99], [-2.21, 1.74, 33.0], [-7.54, 3.1, 32.97], [-5.08, 4.39, 32.69], [-5.9, 2.87, 32.44], [-0.58, 4.5, 32.41], [-3.55, 4.53, 31.87], [-2.53, 1.74, 31.28], [-3.47, 3.12, 30.9], [-3.47, 0.37, 30.83], [-6.11, 2.53, 30.76], [-0.48, 4.35, 30.71], [-1.04, 1.59, 30.39], [-7.68, 2.84, 30.1], [-4.76, 2.93, 29.76], [-0.82, 0.07, 29.58], [-3.81, 0.14, 29.06], [-5.02, 4.41, 28.91], [-4.36, 1.76, 28.61], [-2.18, 5.2, 28.64], [-7.38, 3.03, 28.4], [-7.38, 0.24, 28.39], [-6.43, 4.4, 27.88], [-7.5, 1.64, 27.41], [-4.51, 1.66, 26.89], [-2.14, 5.5, 26.98], [-1.19, 1.41, 26.49], [-3.76, 0.2, 26.74], [-6.16, 1.6, 26.35]], "relaxed_positions_A": [[-1.95, 4.44, 7.15], [-3.9, 0.07, 8.24], [-1.95, 3.03, 8.18], [-3.9, 2.6, 8.06], [-1.95, 1.2, 9.47], [-1.95, 3.96, 9.73], [-3.9, 2.79, 11.01], [-1.95, 0.07, 10.96], [-3.9, 5.5, 10.97], [-1.95, 4.14, 12.35], [-1.95, 1.38, 12.35], [-3.9, 0.0, 13.73], [-1.95, 2.76, 13.73], [-3.9, 2.76, 13.73], [-1.95, 1.38, 15.11], [-1.95, 4.14, 15.11], [-3.9, 2.76, 16.49], [-1.95, 0.0, 16.49], [-3.9, 0.0, 16.49], [-1.95, 4.14, 17.87], [-1.95, 1.38, 17.87], [-3.9, 0.0, 19.25], [-1.95, 2.76, 19.25], [-3.9, 2.76, 19.25], [-1.93, 1.49, 20.71], [-1.9, 4.24, 20.55], [-3.89, 2.68, 21.97], [-1.96, 5.44, 22.03], [-3.91, 0.02, 21.86], [-2.08, 4.04, 23.25], [-2.13, 1.3, 23.64], [-3.92, 5.21, 24.46], [-1.81, 2.55, 25.08], [-3.94, 2.63, 25.59], [-1.64, 4.25, 25.96], [-5.85, 4.44, 7.15], [-7.8, 0.07, 8.24], [-5.85, 3.03, 8.18], [-7.8, 2.6, 8.06], [-5.85, 1.2, 9.47], [-5.85, 3.96, 9.73], [-7.8, 2.79, 11.01], [-5.85, 0.07, 10.96], [-7.8, 5.5, 10.97], [-5.85, 4.14, 12.35], [-5.85, 1.38, 12.35], [0.0, 0.0, 13.73], [-5.85, 2.76, 13.73], [0.0, 2.76, 13.73], [-5.85, 1.38, 15.11], [-5.85, 4.14, 15.11], [0.0, 2.76, 16.49], [-5.85, 0.0, 16.49], [0.0, 0.0, 16.49], [-5.85, 4.14, 17.87], [-5.85, 1.38, 17.87], [0.0, 0.0, 19.25], [-5.85, 2.76, 19.25], [0.0, 2.76, 19.25], [-5.89, 1.4, 20.64], [-5.9, 4.16, 20.62], [-0.02, 2.75, 21.98], [-5.83, 5.52, 21.99], [-0.0, 0.05, 22.1], [-5.76, 4.1, 23.37], [-5.68, 1.36, 23.45], [-7.71, 5.44, 24.65], [-6.0, 2.75, 24.87], [-0.0, 2.72, 24.48], [-6.24, 4.24, 26.25], [-2.11, 0.07, 46.03], [-7.6, 3.71, 46.63], [-4.8, 4.34, 46.44], [-6.1, 3.52, 45.93], [-0.74, 4.66, 45.73], [-3.53, 4.57, 45.43], [-2.5, 1.42, 44.76], [-3.3, 2.98, 44.52], [-3.68, 0.29, 44.22], [-6.11, 2.68, 44.39], [-0.52, 4.36, 44.06], [-1.01, 1.53, 43.85], [-7.67, 2.82, 43.6], [-4.67, 2.8, 43.34], [-0.84, 0.06, 42.93], [-3.84, 0.05, 42.57], [-4.92, 4.26, 42.36], [-4.45, 1.6, 42.07], [-2.23, 5.27, 41.96], [-7.31, 3.02, 41.92], [-7.35, 0.27, 41.82], [-6.39, 4.41, 41.45], [-7.44, 1.7, 40.86], [-4.48, 1.71, 40.33], [-1.99, 0.07, 40.3], [-1.17, 1.59, 40.06], [-3.63, 0.3, 39.77], [-6.11, 4.46, 39.74], [-6.11, 1.7, 39.74], [-3.64, 3.06, 39.71], [-1.17, 4.35, 39.43], [-1.99, 2.83, 39.19], [-4.48, 4.47, 39.16], [-7.44, 4.46, 38.63], [-6.41, 1.7, 38.04], [-7.37, 3.06, 37.62], [-7.32, 0.3, 37.6], [-2.2, 2.5, 37.5], [-4.4, 4.34, 37.43], [-4.95, 1.58, 37.12], [-3.78, 2.83, 36.85], [-0.85, 2.83, 36.47], [-4.75, 0.07, 36.29], [-7.68, 0.07, 35.91], [-1.04, 4.34, 35.64], [-0.5, 1.58, 35.33], [-6.1, 5.26, 35.26], [-3.42, 3.06, 35.16], [-3.47, 0.3, 35.14], [-2.51, 4.46, 34.72], [-3.53, 1.7, 34.13], [-0.57, 1.71, 33.6], [-5.89, 0.07, 33.57], [-5.07, 1.59, 33.33], [-7.54, 0.3, 33.04], [-2.21, 4.46, 33.01], [-2.2, 1.7, 33.02], [-7.54, 3.06, 32.99], [-5.07, 4.35, 32.71], [-5.89, 2.83, 32.46], [-0.58, 4.47, 32.43], [-3.54, 4.49, 31.9], [-2.52, 1.7, 31.3], [-3.45, 3.08, 30.9], [-3.46, 0.33, 30.85], [-6.1, 2.5, 30.77], [-0.48, 4.31, 30.72], [-1.03, 1.56, 30.4], [-7.67, 2.8, 30.12], [-4.75, 2.89, 29.77], [-0.82, 0.03, 29.59], [-3.8, 0.1, 29.12], [-5.0, 4.37, 28.9], [-4.34, 1.71, 28.6], [-2.19, 5.19, 28.63], [-7.37, 2.99, 28.41], [-7.38, 0.21, 28.39], [-6.43, 4.37, 27.9], [-7.5, 1.61, 27.42], [-4.49, 1.62, 26.88], [-2.14, 5.46, 26.97], [-1.17, 1.37, 26.48], [-3.74, 0.18, 26.67], [-6.16, 1.56, 26.34]], "largest_force_eV_per_A": 0.022}, "notes_on_the_results": {"warnings": ["SrTiO₃'s bare levels, and so the dipole, are those of its partly filled plane, and may be far from a real surface's. So may the line-up, where the crystals hardly bond.", "Si₃N₄'s bare levels, and so the dipole, are those of its partly filled plane, and may be far from a real surface's. So may the line-up, where the crystals hardly bond."]}, "run_times": ["structure search with the learned potential PET-MAD and D3 (154 atoms): 545 s on 16 vCPUs (Intel Xeon).", "r²SCAN+rVV10 potentials and edges of a bulk crystal in our DFT code, 2 runs (5 to 28 atoms): 4 to 8 s each on 16 vCPUs (AMD EPYC).", "HSE06 band edges of a bulk crystal in our DFT code, 2 runs (5 to 28 atoms): 5 to 12 s each on 16 vCPUs (AMD EPYC, Intel Xeon).", "r²SCAN+rVV10 relaxation of a slab in our DFT code, 5 runs (70 to 154 atoms): 43 to 555 s each on 16 vCPUs (AMD EPYC, Intel Xeon).", "r²SCAN+rVV10 single point of a slab in our DFT code, 5 runs (70 to 154 atoms): 28 to 183 s each on 16 vCPUs (AMD EPYC, Intel Xeon)."]}